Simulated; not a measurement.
{"property": "segregation of a dopant, solute or vacancy to a planar fault", "host": "Al3Sc", "host_structure": "L1₂", "fault": "coherent twin boundary on (1 1 1)", "guest": "Co on a site of Sc", "series": ["Guests on sites of Sc at the coherent twin boundary on (1 1 1) in L1₂ Al3Sc"], "definition": "A segregation energy is that of the cell with the guest at a site, less that with it at the reference, 7.1 Å from the fault's middle. A negative one means that the fault binds the guest. The crystal is mirrored across the boundary.", "method": "r²SCAN, with plane waves and PAW, in a fixed periodic cell of 168 sites, in which the faults lie 16 Å apart and the guest 10.0 Å from its images. The learned potential PET-MAD, which knows no charge, relaxed 12 starts, with the guest or its neighbours pushed off each site. r²SCAN relaxed every atom, from each ideal site and from a form off it, keeping each start's symmetry. The plane waves faded out smoothly about a cutoff of 510 eV, with Gaussian smearing of 0.2 eV, and energies are taken to zero width. It was relaxed on 3×3×1 k-points, and its energy is on 7×7×2. The DFT code's search for lower electronic states ran on each final structure, on the coarser mesh, and included magnetic ones. PBEsol and RPBE repeated the main sites as single points on r²SCAN's structures, at 390 and 390 eV. The structures were scaled by 0.996 for PBEsol and 1.013 for RPBE, which brings the pure host to that functional's own volume. There is no spin–orbit coupling, and no vibration or temperature. Neighbours are listed out to 3.53 Å, or to 1.22 times the nearest one's distance if that is more.", "known_errors": "These segregation energies haven't been checked against measurements. Wider or longer cells, or denser k-meshes, moved the energies of ten substitutional solutes in nonmagnetic elemental metals by 0.005 eV (5%) on average, and at most by 0.02. Larger cells weren't tried in compounds. A search with three times the starts and no symmetry changed one of 13 cases drawn at random, none of them an interstitial, by over 0.01 eV. That was Ni in TiN, by 0.06, which can leave its site in several directions. A metal's expansion is an estimate, corrected by the finer mesh's stress and a guessed stiffness, and can differ by 0.05 Å from its relaxed structure's.", "doubts": ["Some of these results are doubtful; see the notes after them."], "segregation_energy_on_the_site_nearest_the_fault's_middle_eV": {"r2SCAN": -0.151, "PBEsol": -0.073, "RPBE": -0.055}, "agreement": "The methods agree on the sign. They span 0.096, or 103% of their mean size.", "lowest_site_near_the_fault": {"height_ang": -2.33, "segregation_energy_eV": {"r2SCAN": -0.219, "PBEsol": -0.239, "RPBE": -0.208}}, "sites": [{"height_ang": 0.0, "segregation_energy_eV": {"r2SCAN": -0.151, "PBEsol": -0.073, "RPBE": -0.055}, "r2SCAN": {"without_the_guest": {"neighbours_ang": "6 Al at 2.878, 6 Al at 2.891", "bader_charge_e": 1.27}, "neighbours_ang": "2 Al at 2.385, 4 Al at 2.643, 2 Al at 2.815, 2 Al at 3.192, 2 Al at 3.434", "move_off_the_site_ang": 0.67, "bader_charge_e": -1.89, "moment_muB": 1.22, "segregation_on_the_coarser_mesh_eV": -0.095}}, {"height_ang": -2.33, "segregation_energy_eV": {"r2SCAN": -0.219, "PBEsol": -0.239, "RPBE": -0.208}, "r2SCAN": {"without_the_guest": {"neighbours_ang": "6 Al at 2.890, 3 Al at 2.898, 3 Al at 2.914", "bader_charge_e": 1.26}, "neighbours_ang": "2 Al at 2.399, 2 Al at 2.455, 1 Al at 2.733, 2 Al at 2.821, 1 Al at 2.868, 2 Al at 3.285, 2 Al at 3.370, 1 Sc at 3.445", "move_off_the_site_ang": 0.7, "bader_charge_e": -2.36, "segregation_on_the_coarser_mesh_eV": -0.196}}, {"height_ang": -4.69, "segregation_energy_eV": {"r2SCAN": 0.026}, "r2SCAN": {"without_the_guest": {"neighbours_ang": "3 Al at 2.878, 6 Al at 2.890, 3 Al at 2.896", "bader_charge_e": 1.26}, "neighbours_ang": "2 Al at 2.381, 2 Al at 2.535, 1 Al at 2.611, 2 Al at 2.839, 1 Al at 3.041, 2 Al at 3.191, 2 Al at 3.399, 1 Sc at 3.504", "move_off_the_site_ang": 0.66, "bader_charge_e": -2.13, "moment_muB": 0.86, "segregation_on_the_coarser_mesh_eV": 0.051}}, {"height_ang": -7.06, "role": "the reference", "stands_at_eV": 0.0, "r2SCAN": {"without_the_guest": {"neighbours_ang": "9 Al at 2.889, 3 Al at 2.893", "bader_charge_e": 1.26}, "neighbours_ang": "2 Al at 2.413, 2 Al at 2.426, 1 Al at 2.773, 2 Al at 2.827, 1 Al at 2.836, 2 Al at 3.334, 2 Al at 3.368, 1 Sc at 3.430", "move_off_the_site_ang": 0.7, "bader_charge_e": -2.36, "moment_muB": 0.45}}], "change_in_the_fault's_energy_for_each_percent_of_those_sites_mJ_per_m2": {"about": "It's an estimate for dilute guests spread at random, with no segregation. One part sums the energies on the 3 atomic planes of Sc nearest the fault, and is uncertain by about 0.4, from the reference alone. The other is from the fault's own stress, as each per cent changes the lattice by −0.038%, taken as alike along all axes.", "r2SCAN": -2.6, "its_parts": {"from_the_sites": -3.3, "from_the_lattice": 0.7}}, "relaxation_volume_at_the_reference_from_the_cell's_pressure_r2SCAN_ang3": -7.7, "clean_fault_r2SCAN": {"energy_mJ_per_m2": 72.7, "expansion_along_the_normal_ang": -0.05, "volume_for_each_site_ang3": 17.02}, "perfect_crystal_r2SCAN": {"space_group": "Pm-3m (221)", "unstrained_cell_to_which_the_indices_refer": {"a_ang": 4.087, "b_ang": 4.087, "c_ang": 4.087, "alpha": 90.0, "beta": 90.0, "gamma": 90.0}, "bulk_modulus_at_fixed_shape_and_sites_GPa": 94}, "structures_r2SCAN": {"about": "The atoms are those nearest the guest, in Å from it, with z along the fault's normal.", "cell_ang": [[8.669, -5.005, 0.0], [0.0, 10.01, 0.0], [0.0, 0.0, 32.951]], "at_a_height_of_0.0_ang": ["Co 0.000 0.000 0.000", "Al 0.851 2.228 0.000", "Al 2.355 -0.377 0.000", "Al -0.574 1.281 -2.240", "Al 0.822 -1.137 -2.240", "Al 0.822 -1.137 2.240", "Al -0.574 1.281 2.240", "Al 0.831 -2.690 0.000", "Al -1.914 2.065 0.000", "Al -1.983 -1.145 -2.225", "Al -1.983 -1.145 2.225", "Al -2.047 -2.757 0.000", "Al -3.411 -0.394 0.000", "Sc 2.346 1.354 -2.332", "Sc 2.346 1.354 2.332", "Sc -0.584 -3.716 -2.331", "Sc -0.584 -3.716 2.331", "Sc -3.510 1.352 -2.331", "Sc -3.510 1.352 2.331", "Al 3.864 2.231 0.000", "Al 3.753 -1.155 -2.331", "Al 3.753 -1.155 2.331", "Al 0.877 3.828 -2.331", "Al 0.877 3.828 2.331", "Al -0.580 4.544 0.000", "Al 3.645 -2.775 0.000", "Al 0.863 0.498 -4.654", "Al 0.863 0.498 4.654", "Al -2.015 3.800 -2.317", "Al -2.015 3.800 2.317"], "at_the_reference": ["Co 0.000 0.000 0.000", "Al 2.367 -0.288 0.369", "Al 0.934 2.194 0.369", "Al -0.487 1.364 -1.946", "Al 0.938 -1.104 -1.946", "Al 0.853 0.492 2.592", "Al 0.867 -2.665 0.377", "Al -1.874 2.083 0.377", "Al -1.865 -1.077 -1.845", "Al -0.540 -1.923 2.669", "Al -1.936 0.494 2.669", "Al -1.932 -2.730 0.397", "Al -3.330 -0.309 0.397", "Sc 2.428 1.402 -1.977", "Sc 2.406 -1.989 2.749", "Sc -0.520 3.078 2.749", "Sc -0.501 -3.657 -1.979", "Sc -3.418 1.395 -1.979", "Al 3.837 2.216 0.387", "Al 3.838 -1.116 -1.975", "Al 0.953 3.881 -1.975", "Al 0.957 0.553 -4.324", "Al 3.802 0.522 2.717", "Al 2.353 3.032 2.717", "Al -1.937 3.862 -1.961", "Al 2.376 -3.608 -1.961", "Al -0.493 -1.948 -4.304", "Al -1.934 0.547 -4.304", "Al -0.514 4.712 0.377", "Al 3.824 -2.801 0.377"]}, "notes_on_the_results": {"doubts": ["The two farthest sites differ by 0.026 eV, or 12% of the largest energy near the fault, so the reference is that uncertain.", "The guest's moment differs by over 1 μB between sites, so their energies are of unlike magnetic states.", "The guest lies 0.7 Å off its site at the reference, and not every direction was tried at each site. ", "In PBEsol the largest moments at the main sites are 0, 0 and 0 μB, unlike r²SCAN's, so its energies are of another magnetic state.", "In RPBE the largest moments at the main sites are 0, 0 and 0 μB, unlike r²SCAN's, so its energies are of another magnetic state."]}, "run_times": ["r²SCAN relaxation of the perfect crystal, in the DFT code (4 atoms): 14 s on 8 vCPUs (AMD EPYC).", "a search of a boundary's structures on the learned potential PET-MAD (56 atoms): 54 s on 16 vCPUs (AMD EPYC).", "r²SCAN relaxation of a fault, with single points of it and of the perfect crystal, in the DFT code (56 atoms): 358 s on 16 vCPUs (AMD EPYC).", "a search of a guest's sites and forms on the learned potential PET-MAD (168 atoms): 106 s on 16 vCPUs (AMD EPYC).", "r²SCAN runs of the wide cell without a guest, in the DFT code, 2 runs (168 atoms): 101 to 114 s each on 16 vCPUs (AMD EPYC, AMD EPYC 9755).", "r²SCAN relaxation and single point of a guest at one site, in the DFT code, 8 runs (168 atoms): 1,064 to 4,790 s each on 32 vCPUs (AMD EPYC, AMD EPYC 9755, Intel Xeon).", "PBEsol search for the perfect crystal's volume, in the DFT code (4 atoms): 5 s on 8 vCPUs (AMD EPYC).", "PBEsol single points on r²SCAN's structures, in the DFT code, 3 runs (168 atoms): 511 to 1,273 s each on 16 vCPUs (Intel Xeon, Intel Xeon 6975P-C).", "RPBE search for the perfect crystal's volume, in the DFT code (4 atoms): 6 s on 8 vCPUs (AMD EPYC).", "RPBE single points on r²SCAN's structures, in the DFT code, 3 runs (168 atoms): 661 to 1,161 s each on 16 vCPUs (AMD EPYC 9755, Intel Xeon)."]}